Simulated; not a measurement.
{"reaction": "HfF4 + CH3OH → Hf(CH3O)F3 + HF", "what": "Protolysis in the gas: the CH3O of CH3OH takes the place of F on Hf, and that leaves with its H.", "about": "One reaction of two uncharged molecules in the gas. The first is a precursor for atomic layer or chemical vapour deposition, a fragment of one or the product of its earlier exchanges, and the other a co-reactant, etchant, by-product or radical that it may meet. Such reactions run where doses overlap, and are only analogues of those on a surface. The reaction was listed by rule, so the same pair may react faster in another way, and its molecules may never have been made. Each is taken as a monomer, though some, such as BH3 and many of Al's, dimerise. Formulas show which atoms are joined, and no multiple bonds.", "method": {"program": "PySCF 2.15.1, in Gaussian basis sets with density fitting. Elements beyond Kr have scalar-relativistic core potentials, and lighter ones no relativity.", "search": "The learned potential OrbMol-v2 searched each molecule's shapes, conformers and spins. It sought the path from random guesses with the bonds half made, and by drawing the free molecules together, and followed each saddle down on both sides. Isomers of one complex are taken to interconvert freely.", "structures": "The lowest few forms of each molecule and the lowest path's saddles were relaxed in ωB97X-D3(BJ), in def2-TZVP with def2-SVP on C and H. So were that path's intermediates, and the reactants' complex and the deepest one where the potential binds them by over 34 kJ/mol, in one whole spin. That functional also gave the harmonic vibrations (by finite differences), the dipoles, the Mayer bond orders and the Hirshfeld charges, whose free atoms are spherical, spin-restricted Hartree–Fock ones.", "energies": "Single points on those structures in def2-TZVPD, with no counterpoise correction. ωB97M-V is the main method, and each molecule has the spin that is lowest in it. Open shells are unrestricted, and so is a singlet saddle, pair's complex or molecule with a partly filled d shell, where ωB97X-D3(BJ) finds that lower. Those states were tested for stability only in that functional, from which the others start. The d⁰ molecules of Cr, Ru and Os were tested too, unless a doubt says otherwise, but are taken as open shells only where all four functionals prefer that by 8 kJ/mol or more, since exact exchange favours it. Other singlet molecules are restricted and untested. r²SCAN has no exact exchange, and usually puts barriers too low. Spin–orbit coupling is left out, but for the levels of free O, OH and halogen atoms, which are from separate first-order PBE0 runs in our DFT code.", "CCSD(T)": "On restricted Hartree–Fock orbitals with a frozen core, in def2-TZVPP, plus MP2's change on going to def2-QZVPP. It isn't extrapolated to a complete basis. Transition metals' outer s and p shells, and the d shells of Ga to Br and In to I, are correlated in these valence bases with no counterpoise correction, which overbinds their saddles and complexes (by up to 26 kJ/mol, or 39%, in a few tests in MP2).", "thermal_terms": "Ideal gases at 1 bar, of rigid rotors with unscaled harmonic vibrations, each in one conformer. The entropy of modes under about 100 cm⁻¹ is damped by Grimme's formula. All the methods share these terms.", "rates": "Transition-state theory from the free reactants over each saddle, with Eckart's tunnelling. That is in series with their meeting, as hard spheres 5 Å across, and with the products' parting, by detailed balance with such a meeting (or for a single product, with its falling apart at kT/h). They're forward rates, in the limit of high pressure, with any complex in a steady state. An error of 10 kJ/mol changes one eightfold at 300 °C. The shared entropies' error can be tenfold too, and isn't in the spread."}, "known_errors": ["Against measurements on small molecules, ωB97M-V missed three of our five marks. Its reaction enthalpies are off by 7 kJ/mol on average (8%) in 27 cases with no transition metal, which passed, and by 20 (24%) in 14 with one, which missed. Its 16 rates of abstraction are off threefold on average, which passed. Its 12 other rates are off twentyfold, and their changes between like cases by 106%, which missed. The worst are its only two of transition metals: Ti(NMe2)4 with NH3 is ten million times too slow, for no known reason, and Fe(CO)4 with H2, which changes spin, 20,000 times too fast. Its 20 activation energies are off by 7 kJ/mol (42%), which missed. In that order CCSD(T), which lacks that Ti case, is off by 6%, 16%, elevenfold, eightfold and 21%. Four more cases have no calculated rate. Nearly all the rates are of silanes and germanes, and none is of Mo, W, Ru, Rh or Ir, nor of an exchange between centres, a silylation, an addition to an oxo or a transfer of O.", "In 47 random cases with a rate, most of them small, a separate search from other random starts gave one over ten times higher in 1 (2%), by 300,000 times, and over ten times lower in 2.", "DFT refines only the potential's lowest saddle for a stage, unless that fails. "], "molecules": {"HfF4": {"spin": "singlet", "reacting_bonds": ["Hf–F 1.90 Å, order 0.98"], "charges_e": ["Hf +1.07"], "dipole_D": 0.01, "symmetry_number": 12}, "CH3OH": {"spin": "singlet", "reacting_bonds": ["H–O 0.96 Å, order 0.98"], "dipole_D": 1.78, "symmetry_number": 1}, "Hf(CH3O)F3": {"spin": "singlet", "reacting_bonds": ["Hf–O 1.90 Å, order 1.05"], "charges_e": ["Hf +1.00"], "dipole_D": 3.06, "symmetry_number": 3}, "HF": {"spin": "singlet", "reacting_bonds": ["H–F 0.93 Å, order 0.97"], "dipole_D": 1.9, "symmetry_number": 1}}, "reaction_enthalpy_at_298_K_kJ_mol": {"ωB97M-V": 29.8, "PW6B95-D3(BJ)": 27.4, "PBE0-D3(BJ)": 28.5, "r²SCAN-D4": 33.6, "CCSD(T)": 24.4, "range": "9.2 kJ/mol, 32% of their mean size", "signs": "agree"}, "of_which_zero_point_kJ_mol": -6.3, "reaction_entropy_at_298_K_J_mol_K": -4.0, "ωB97M-V_reaction_free_energy_at_1_bar_kJ_mol": {"100 °C": 32.0, "200 °C": 33.3, "300 °C": 34.5, "400 °C": 35.8}, "paths": [{"whole_spin": "singlet", "tries": 192, "path": "The lowest that one search found. A lower one may exist.", "another_search": "Those tries were in two searches, of which the other gave a path that DFT didn't confirm whole.", "stages": [{"no_barrier": "On the potential the free products can fall together into the reactants' complex with no barrier. ωB97X-D3(BJ) single points at 21 places on that approach, from +1 to -135 kJ/mol over those molecules in their lowest spins, show none over 4 kJ/mol, though one between two of them wouldn't show, and that functional and basis tend to bind more than ωB97M-V does."}], "lowest_complexes_found": [{"what": "the reactants' complex", "enthalpy_over_the_free_reactants_at_298_K_kJ_mol": {"ωB97M-V": -88.3, "PW6B95-D3(BJ)": -82.4, "PBE0-D3(BJ)": -80.3, "r²SCAN-D4": -85.9, "range": "8.0 kJ/mol, 9% of their mean size", "signs": "agree"}, "entropy_at_298_K_J_mol_K": -132.3, "parting": ["Hf–F 1.93 Å, order 0.90", "H–O 0.97 Å, order 0.95"], "forming": ["Hf–O 2.32 Å, order 0.30", "H–F 2.52 Å, order 0.00"], "charge_on_the_first_reactants_atoms_e": -0.26}]}], "rates": {"no_saddle": "The methods enter only by the reaction's free energy, so their agreement says nothing of the rate's error.", "°C": [100, 200, 300, 400], "log10_rate_constant_cm3_per_molecule_and_s": {"ωB97M-V": [-13.8, -12.9, -12.3, -11.9], "PW6B95-D3(BJ)": [-13.4, -12.6, -12.1, -11.7], "PBE0-D3(BJ)": [-13.6, -12.8, -12.2, -11.8], "r²SCAN-D4": [-14.3, -13.3, -12.7, -12.2], "CCSD(T)": [-13.0, -12.3, -11.8, -11.5], "range": [1.3, 1.0, 0.9, 0.7]}, "ωB97M-V_log10_chance_per_collision": [-4.4, -3.6, -3.1, -2.7], "ωB97M-V_limited_at_300_°C_by": "the products' parting, so this is only a ceiling, and the need to line up can make the real rate far lower"}, "run_times": ["search over shapes, conformers and spins, with the learned potential OrbMol-v2, 4 runs (2 to 9 atoms): 12 to 16 s each on 4 vCPUs (AMD EPYC, Intel Xeon).", "ωB97X-D3(BJ) relaxations and vibrations, and single points in four functionals, in PySCF, 2 runs (5 to 9 atoms): 80 to 217 s each on 8 vCPUs (AMD EPYC).", "ωB97X-D3(BJ) relaxations and vibrations, and single points in four functionals, in PySCF, 2 runs (2 to 6 atoms): 10 to 31 s each on 4 vCPUs (AMD EPYC).", "search for a reaction's path, with the learned potential OrbMol-v2, 2 runs (11 atoms): 137 to 441 s each on 16 vCPUs (AMD EPYC, Intel Xeon).", "ωB97X-D3(BJ) saddle search and vibrations, and single points in four functionals, in PySCF (11 atoms): 2,426 s on 8 vCPUs (Intel Xeon).", "ωB97X-D3(BJ) relaxation of a complex, its vibrations, and single points in four functionals, in PySCF, 2 runs (11 atoms): 370 to 678 s each on 8 vCPUs (AMD EPYC).", "ωB97X-D3(BJ) single points along a path, in PySCF (11 atoms): 238 s on 8 vCPUs (AMD EPYC).", "CCSD(T) in a triple-zeta basis, and MP2 in that and a quadruple-zeta one, in PySCF (5 atoms): 209 s on 8 vCPUs (AMD EPYC).", "CCSD(T) in a triple-zeta basis, and MP2 in that and a quadruple-zeta one, in PySCF, 2 runs (2 to 6 atoms): 4 to 21 s each on 4 vCPUs (AMD EPYC).", "CCSD(T) in a triple-zeta basis, and MP2 in that and a quadruple-zeta one, in PySCF (9 atoms): 1,012 s on 16 vCPUs (AMD EPYC)."]}